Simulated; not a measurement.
{"subject": "Segregation of Zn to the Σ17 (530)[001] symmetric tilt boundary of Mo (bcc)", "series": ["Guests at the Σ17 (530)[001] symmetric tilt boundary of Mo (bcc), in which the guest changes", "Zn at the grain boundaries of Mo (bcc), in which the boundary changes", "Zn at the Σ17 (530)[001] symmetric tilt boundary of bcc metals, in which the host changes"], "method": "Plane-wave PAW r²SCAN, at a cutoff of 450 eV, with no spin–orbit coupling, zero-point energy or entropy. The periodic cell has 144 sites and one guest for every 0.87 nm² of the boundary, 9.5 Å from its images. Its size is fixed, and its second boundary, whose atoms are held, is 13.2 Å away. The learned potential PET-MAD proposed forms at the boundary from 22 starts. r²SCAN relaxed 6 of those forms, mostly the likeliest to be lowest. The perfect crystal, in a cell of 128 sites, was searched likewise. The starts had the guest both on sites and in holes, and an atom that it replaces goes to the perfect crystal. A guest beside a vacancy wasn't tried, and a large one may lie lower there. Relaxations ran to 0.015 eV/Å, looser than the program's default, on 4 k-points with a Gaussian smearing of 0.25 eV. Each energy is a single point on 25 k-points, at a smearing of 0.15 eV, with a search for lower electronic states, extrapolated to no smearing. In those the program solves a few k-points and interpolates to the rest, which isn't its default, and the search's trials take a coarser mesh. The other cells' meshes are about as dense. The other methods are such single points on r²SCAN's lowest structures, scaled to their own volume of Mo: PBEsol (300 eV, lengths × 0.9932) and RPBE (300 eV, lengths × 1.008). Neighbours are an element's atoms up to 1.25 times as far as its nearest. A segregation energy is a form's energy less that of the guest's lowest form in the perfect crystal, so a negative one means that the boundary binds it. Whether the guest would dissolve or precipitate isn't tested.", "known_errors": "In our tests on 14 cases in metals, twice the area moved the lowest segregation energy by 0.04 eV on average (6% of the mean size, and at most 0.20 eV), and the change in the work of separation by 0.05 eV on average (5% of the mean size, and at most 0.39 eV). Harder searches on other potentials found a form over 0.05 eV lower, in the bulk or at the boundary, in none of 40 random cases, and on the faces in 1 of 40.", "lab_check": "This sort missed its lab check, of segregation energies in metals. Differences between guests' enthalpies in one metal were off by 0.43 eV, or 139% of their measured size. The median of three of our higher-energy boundaries stood for a polycrystal. Ours is the lowest site's energy at 0 K, while a measurement is made hot, and averages over many sites.", "clean_boundary": {"method": "r²SCAN", "crystal": "bcc", "sigma": 17, "disorientation_deg": 28.07, "energy_J_m2": 2.053, "excess_volume_A": 0.22, "work_of_separation_J_m2": 4.55, "roomiest_hole_radius_A": 2.0, "roomiest_hole_radius_in_the_bulk_A": 1.76, "repeat_in_coincidence_cells": 1, "found_by": "A search of 2,924 trials on interatomic potentials, ranked by the learned PET-MAD, varied the grains' slide, the boundary's number of atoms and its repeat, at the crystal's composition. r²SCAN relaxed the lowest candidates, and this is the lowest of those that ended soundly, or the simplest that ties with it."}, "in_the_perfect_crystal": [{"form": "in place of Mo", "r²SCAN": {"site_without_the_guest": {"neighbours": "14 Mo at a mean 2.91 Å", "Voronoi_volume_A3": 15.6}, "guest_to_neighbours_A": {"Mo": [2.76, 2.76, 2.76, 2.76, 2.76, 2.76, 2.76, 2.76, 3.11, 3.11, 3.11, 3.11, 3.11, 3.11]}, "guest_Voronoi_volume_A3": 15.9, "largest_move_of_the_host_A": 0.04, "guest_Bader_charge_e": -0.15}}], "at_the_boundary": [{"form": "in place of Mo, 0.5 Å from the plane", "such_places_per_nm2": 6.91, "r²SCAN": {"site_without_the_guest": {"neighbours": "8 Mo at a mean 2.73 Å", "Voronoi_volume_A3": 15.9}, "guest_to_neighbours_A": {"Mo": [2.5, 2.5, 2.7, 2.71, 2.82, 2.84, 2.89, 2.95, 3.0, 3.06, 3.09]}, "guest_Voronoi_volume_A3": 15.9, "largest_move_of_the_host_A": 0.18, "guest_Bader_charge_e": -0.34, "segregation_energy_eV": -0.55}}, {"form": "in place of Mo, 1.9 Å from the plane", "such_places_per_nm2": 6.91, "r²SCAN": {"site_without_the_guest": {"neighbours": "14 Mo at a mean 2.96 Å", "Voronoi_volume_A3": 16.7}, "guest_to_neighbours_A": {"Mo": [2.69, 2.7, 2.77, 2.84, 2.85, 2.87, 2.88, 2.97, 3.06, 3.11, 3.12, 3.2, 3.31, 3.31]}, "guest_Voronoi_volume_A3": 17.1, "largest_move_of_the_host_A": 0.18, "guest_Bader_charge_e": -0.15, "segregation_energy_eV": -0.31}}, {"form": "in place of Mo, 3.0 Å from the plane", "such_places_per_nm2": 6.91, "r²SCAN": {"site_without_the_guest": {"neighbours": "14 Mo at a mean 2.93 Å", "Voronoi_volume_A3": 16.2}, "guest_to_neighbours_A": {"Mo": [2.7, 2.73, 2.78, 2.81, 2.87, 2.87, 2.91, 2.91, 2.92, 3.05, 3.12, 3.13, 3.27, 3.27]}, "guest_Voronoi_volume_A3": 16.8, "largest_move_of_the_host_A": 0.33, "guest_Bader_charge_e": -0.14, "segregation_energy_eV": -0.29}}, {"form": "in place of Mo, 1.6 Å from the plane (the tightest site)", "such_places_per_nm2": 6.91, "r²SCAN": {"site_without_the_guest": {"neighbours": "8 Mo at a mean 2.71 Å", "Voronoi_volume_A3": 15.4}, "guest_to_neighbours_A": {"Mo": [2.5, 2.54, 2.66, 2.7, 2.71, 2.75, 2.92, 2.93, 2.95]}, "guest_Voronoi_volume_A3": 15.5, "largest_move_of_the_host_A": 0.2, "guest_Bader_charge_e": -0.31, "segregation_energy_eV": -0.27}}, {"form": "in place of Mo, 0.7 Å from the plane (the roomiest site)", "such_places_per_nm2": 6.91, "r²SCAN": {"site_without_the_guest": {"neighbours": "13 Mo at a mean 2.99 Å", "Voronoi_volume_A3": 17.6}, "guest_to_neighbours_A": {"Mo": [2.7, 2.7, 2.78, 2.78, 2.85, 2.85, 2.94, 2.99, 3.02, 3.19, 3.26, 3.29]}, "guest_Voronoi_volume_A3": 17.6, "largest_move_of_the_host_A": 0.21, "guest_Bader_charge_e": -0.14, "segregation_energy_eV": -0.17}}, {"form": "in place of Mo, 2.6 Å from the plane", "such_places_per_nm2": 6.91, "r²SCAN": {"site_without_the_guest": {"neighbours": "12 Mo at a mean 2.85 Å", "Voronoi_volume_A3": 15.5}, "guest_to_neighbours_A": {"Mo": [2.58, 2.61, 2.67, 2.68, 2.74, 2.76, 2.85, 2.93, 2.95, 2.98, 3.12, 3.15]}, "guest_Voronoi_volume_A3": 15.5, "largest_move_of_the_host_A": 0.12, "guest_Bader_charge_e": -0.25, "segregation_energy_eV": -0.05}}], "lowest_form": {"segregation_energy_eV": {"r²SCAN": -0.55, "PBEsol": -0.43, "RPBE": -0.43}, "agreement": "The methods agree on the sign. In r²SCAN, PBEsol and RPBE the boundary binds the guest. They span 0.12 eV, or 22% of the largest."}, "cohesion": {"method": "The cell is parted at the weakest cut that was found for the clean boundary (others may be as weak) by 13 Å of vacuum, with a dipole correction, and relaxed. The change in the work of separation is the guest's energy on the faces less that in its lowest form at the boundary (Rice and Wang's measure), so a positive one strengthens it and a negative one embrittles it. This is ideal brittle parting, with no plasticity, and it matters only as far as the guest gathers there. r²SCAN relaxed 3 of the potential's forms on the faces.", "lab_check": "This sort passed its lab check, of the sign of a guest's effect on cohesion in metals. Most of those measurements are loose, and the size of the change is unchecked.", "with_the_guest_in_its_lowest_form_on_or_just_under_either_face": {"form": "in place of Mo, in the outermost plane of a face", "r²SCAN": {"site_without_the_guest": {"neighbours": "7 Mo at a mean 2.79 Å"}, "guest_to_neighbours_A": {"Mo": [2.68, 2.68, 2.74, 2.75, 3.06, 3.1, 3.11, 3.14]}, "largest_move_of_the_host_A": 0.07, "guest_Bader_charge_e": -0.19, "change_in_work_function_eV": 0.02, "segregation_energy_eV": -1.78}, "change_in_work_of_separation_eV_per_guest": {"r²SCAN": -1.23, "PBEsol": -1.33, "RPBE": -1.33}, "at_this_coverage": {"r²SCAN": {"J_m2": -0.23, "percent_of_the_clean_work": -5.0}}, "agreement": "The methods agree on the sign. In r²SCAN, PBEsol and RPBE it lowers the work of separation of the boundary. They span 0.10 eV, or 8% of the largest."}, "with_the_guest_left_where_that_cut_finds_it": "the same form"}, "structure": {"about": "The lowest form at the boundary, relaxed in r²SCAN, in Å, from the guest outwards. The boundary is normal to z.", "cell": [[9.452, 0.0, 0.0], [4.726, 9.186, 0.0], [0.0, 0.0, 26.369]], "atoms": "Zn 0.00 0.00 0.00; Mo -1.32 0.35 2.09; Mo 1.31 0.54 -2.06; Mo 1.60 -2.18 0.01; Mo -1.65 -2.15 -0.09; Mo -1.85 0.51 -2.07; Mo 1.85 0.33 2.13; Mo 0.63 2.53 1.25; Mo -0.29 -1.64 -2.44; Mo -0.51 2.64 -1.33; Mo 0.30 -1.81 2.45; Mo 3.09 0.09 0.01; Mo -3.21 0.11 0.01; Mo -2.54 2.55 1.30; Mo 2.65 2.68 -1.38; Mo 2.85 -1.65 -2.50; Mo -2.84 -1.80 2.48; Mo 0.37 0.88 4.16; Mo -0.35 1.07 -4.14; Mo -0.55 -4.37 -1.07; Mo -3.46 -1.66 -2.50; Mo 3.47 -1.83 2.49; Mo 0.63 -4.48 1.07; Mo 3.78 2.55 1.26; Mo -1.13 3.03 3.60; Mo 4.45 0.52 -2.05; Mo -4.47 0.33 2.11; Mo 1.21 -1.09 -4.69; Mo 1.17 3.21 -3.62; Mo -1.20 -1.30 4.70; Mo 1.17 -3.77 -3.10; Mo -2.77 0.89 4.16; Mo 2.02 3.02 3.59; Mo 2.79 1.08 -4.16; Mo -1.12 -3.96 3.11; Mo -1.94 -1.10 -4.70; Mo -4.76 -2.12 -0.06; Mo -1.97 3.20 -3.62; Mo -2.53 -4.47 1.07; Mo 1.95 -1.30 4.71; Mo -1.98 -3.77 -3.10; Mo 2.03 -3.96 3.12; Mo 3.53 0.89 4.17; Mo -3.51 1.07 -4.15; Mo -3.70 -4.36 -1.07; Mo -0.37 -3.24 -5.23; Mo 0.40 -3.44 5.23; Mo 4.33 3.21 -3.62; Mo 5.79 2.68 -1.37; Mo -4.34 -1.30 4.70; Mo -1.18 1.41 6.32; Mo -4.27 -3.96 3.11; Mo 1.21 1.63 -6.32; Mo 2.78 -3.24 -5.24; Mo 1.97 1.41 6.32; Mo 0.41 3.57 5.77; Mo -1.94 1.62 -6.32; Mo -2.74 -3.45 5.23; Mo -0.37 -0.54 -6.85; Mo 0.40 -0.75 6.85; Mo -0.38 3.78 -5.77; Mo 5.17 3.02 3.60; Mo -5.09 -1.09 -4.69; Mo -5.13 -3.78 -3.10; Mo -3.52 -3.24 -5.25; Mo -5.68 -4.46 1.08; Mo -2.74 3.57 5.77; Mo 2.78 -0.54 -6.85; Mo -2.75 -0.75 6.85; Mo 2.77 3.79 -5.77; Mo 3.56 3.57 5.77; Mo -3.52 -0.54 -6.85; Mo 3.55 -0.75 6.85; Mo 4.36 1.62 -6.33; Mo 1.19 -2.69 -7.40; Mo -1.17 -2.91 7.40; Mo -1.96 -2.69 -7.41; Mo -6.83 -4.37 -1.08; Mo 1.98 -2.91 7.40; Mo 5.13 1.41 6.33; Mo -5.90 -3.45 5.24; Mo 0.40 1.95 8.48; Mo -0.35 2.20 -8.46; Mo -1.17 4.10 7.93; Mo -4.32 -2.92 7.40; Mo 1.22 0.00 -9.00; Mo 5.92 3.78 -5.76; Mo -1.18 -0.22 9.02; Mo 1.20 4.34 -7.94; Mo -2.75 1.95 8.48; Mo 1.98 4.10 7.93; Mo 2.80 2.20 -8.46; Mo -1.92 0.00 -9.00; Mo 1.97 -0.22 9.02; Mo -1.95 4.34 -7.94; Mo -5.11 -2.69 -7.40; Mo 3.55 1.95 8.48; Mo -3.50 2.20 -8.46; Mo -0.44 -2.12 -9.60; Mo 0.43 -2.37 9.55; Mo -4.33 -0.22 9.02; Mo 4.38 -0.01 -9.00; Mo 4.35 4.34 -7.94; Mo 2.71 -2.12 -9.60; Mo -2.72 -2.37 9.55; Mo 5.13 4.11 7.93; Mo -3.59 -2.12 -9.60; Mo 1.13 -4.31 -10.06; Mo -1.23 2.49 10.68; Mo -0.23 0.59 -11.04; Mo 1.30 2.73 -10.70; Mo -1.14 -4.57 10.07; Mo -2.02 -4.31 -10.06; Mo 1.92 2.49 10.68; Mo 0.34 0.30 11.14; Mo -1.85 2.73 -10.70; Mo 2.01 -4.57 10.07; Mo 2.92 0.59 -11.04; Mo -5.87 -2.37 9.55; Mo -2.81 0.30 11.14; Mo -3.38 0.59 -11.04; Mo 3.49 0.30 11.14; Mo -4.29 -4.57 10.07; Mo 4.45 2.73 -10.70; Mo -1.06 -1.86 11.78; Mo 5.07 2.49 10.68; Mo 2.09 -1.86 11.78; Mo -5.17 -4.31 -10.06; Mo 0.89 -1.64 -12.00; Mo -2.26 -1.64 -12.00; Mo -4.21 -1.86 11.78; Mo -0.64 -3.85 -12.12; Mo 0.56 -4.00 12.12; Mo 2.51 -3.85 -12.12; Mo -2.60 -4.00 12.12; Mo -5.41 -1.64 -12.00; Mo -1.43 0.74 -13.17; Mo -3.79 -3.85 -12.12; Mo 1.72 0.74 -13.17; Mo 0.10 2.95 13.07; Mo -3.05 2.95 13.07; Mo 3.25 2.95 13.07; Mo -5.75 -4.00 12.12; Mo 4.87 0.74 -13.17"}, "run_times": ["relaxations with the learned potential PET-MAD, which propose the guest's sites, 3 runs (128 to 144 atoms): 49 to 94 s each on 16 vCPUs (AMD EPYC, Intel Xeon).", "r²SCAN relaxation, 12 runs (128 to 144 atoms): 177 to 1,246 s each on 8 vCPUs (AMD EPYC, Intel Xeon).", "r²SCAN single point, with a search for lower electronic states, in the DFT code, 8 runs (128 to 144 atoms): 340 to 1,396 s each on 16 vCPUs (AMD EPYC, Intel Xeon).", "r²SCAN single point, with a search for lower electronic states, in the DFT code, 2 runs (128 to 144 atoms): 38 to 78 s each on one H200.", "PBEsol stresses of the perfect crystal, for its lattice, in the DFT code (1 atoms): 5 s on 16 vCPUs (AMD EPYC).", "PBEsol single point, with a search for lower electronic states, in the DFT code, 3 runs (128 to 144 atoms): 22 to 26 s each on one H200.", "PBEsol single point, with a search for lower electronic states, in the DFT code (128 atoms): 144 s on 16 vCPUs (AMD EPYC).", "RPBE stresses of the perfect crystal, for its lattice, in the DFT code (1 atoms): 4 s on 16 vCPUs (AMD EPYC).", "RPBE single point, with a search for lower electronic states, in the DFT code, 3 runs (128 to 144 atoms): 20 to 32 s each on one H200.", "RPBE single point, with a search for lower electronic states, in the DFT code (128 atoms): 100 s on 16 vCPUs (AMD EPYC).", "PBEsol single point, with a search for lower electronic states, in the DFT code, 2 runs (144 atoms): 21 to 28 s each on one H100.", "RPBE single point, with a search for lower electronic states, in the DFT code, 2 runs (144 atoms): 30 to 31 s each on one H100.", "r²SCAN relaxation, in which at least one calculation stopped for want of memory: 581 s on 8 vCPUs (AMD EPYC).", "r²SCAN relaxation (144 atoms): 20 s on one H200.", "r²SCAN relaxation, 4 runs (144 to 145 atoms): 16 to 24 s each on one H100.", "r²SCAN single point, with a search for lower electronic states, in the DFT code (144 atoms): 94 s on one H100."]}